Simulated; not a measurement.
{"series": "Thermal ALD from CoH(PF3)4 and SiH4", "what_changes": "the film or its face", "about": "These values are gathered from the members' own records, and the series may have further members that aren't given here. A pair of members is compared in the methods that have both. The methods disagree on it if two put it in opposite orders, each by more than any stated margin, and it's otherwise too close to tell if one is within that margin. Signs are counted likewise. A percentage is null where the mean size is within the margin. Agreement between methods doesn't show that they're right.", "quantities": [{"quantity": "the lowest temperature at which the film grows, limited or not, in K", "methods_and_checks": ["Our own mean-field simulations of thermal ALD on one face of the film, every 25 °C from 50 to 650 °C, with rate constants from plane-wave DFT: rev-vdW-DF2's structures and vibrations, and each functional's single points. Doses are 10 Pa of the precursor for 2 s and 100 Pa of each co-reactant for 10 s. optB88-vdW is close kin to rev-vdW-DF2, and RPBE has no dispersion, which can give a molecule a false barrier to landing. The model has only the film's own surface and buries free carbon only where a quantity says so, so it can miss the decomposition that ends a real window. It assumes that by-products never return, so that an uphill cycle can run, that a dose of Si or B limits itself, and that just one layer of a compound film can react in a cycle, and mixes freely. It also assumes that H and a co-reactant's own species don't crowd the precursor's, though in DFT's layers they do. Many windows rest on that, so a note gives rev-vdW-DF2's value with shared crowding where it differs. Each cycle has its own list of steps, whose choice can change a carbon-bearing precursor's growth hundreds of times, and decide whether there is any. A full layer can jam, since a step's products need their whole size in it, which can give a false lack of growth. Growth can be very sensitive to those sizes: making one residue 7% smaller cut one cycle's a hundredfold, and giving fragments that differ only in H their own sizes, in place of one, moved some onsets by over 200 K, in several functionals alike. Growth counts as the film's where it's near its composition, the precursor doesn't go on depositing with its residues, and no one foreign solid stays favoured, with over one atom a nm² of its foreign elements on the face, through all the doses (in unlimited growth, the precursor's) of the last cycle, or of most of the last ones where they swing. One usually is after some dose, so a real film may be impure. Growth doesn't count as self-limited where a longer dose of the precursor, or of a co-reactant with Al or Zn, was found to raise the deposit steeply, to several layers. All four functionals put every checked deposition from a halide, a carbonyl or RuO4 too far uphill, by about half of its enthalpy's mean size, so a lack of growth, or etching, may be false even where they agree. This model missed our pass mark against published processes (70% of each outcome right, and temperatures within 50 K, better than guessing their median and 75% in order). So did an earlier version, whose cases guided its changes. It ran at its own doses, on flat faces, and is fitted to no case, but wasn't built blind to any. Growth counted, self-limited or not, at any temperature that the paper tried, unless one foreign solid stayed favoured. The figures are rev-vdW-DF2's. Its new cases are too few for a pass. Of 6 processes that grew the metal, it grew it in 3, but all of those are just old cases with one more dose. In 6 that grew an oxide or a nitride, it grew no metal, but nothing else either. For 7 precursors, its temperatures of decomposition were a mean 219 K from the published ones (42% of the absolute temperature; +162 K with its sign), or 120 K (23%; +40 K) if their carbon can become graphite, against 85 K for guessing their median. Many of the published ones are only upper bounds, and one is disputed. On the old cases, which are no test of the changes, it grew the metal in 19 of the 24 that did (RPBE in 4, and rev-vdW-DF2 in 2 if every adsorbate crowds every other), and wrongly in 3 of the 11 that didn't. It was off by 78 K (16%; +58 K) in 18 lowest reported temperatures of growth, against 47 K for guessing, and by 267 K (50%; +255 K) in 8 of decomposition, or 126 K (24%; +37 K) with graphite, against 86 K. Temperatures outside 50 to 650 °C count as those ends, and without graphite 9 of the 15 precursors didn't decompose below 650 °C. Most of the processes that grew the metal burn the ligands of Ru, Rh or Ir, and none confirms the model's growth from a chloride, or of a silicide or an aluminide. The model also missed our pass mark on published processes for Co, Cu, Ni, Pt, W and four nitrides, with no silicide or aluminide among them. They were listed beforehand, but the model was then changed after runs on closely related cycles, and a few weren't calculated. In rev-vdW-DF2 it grew the metal in 13 of 15 that did (7 if every adsorbate crowds every other, and 4 in RPBE), though two of those were only a Cu precursor's own decomposition. The count stayed at 13 until more of nitrogen's steps were added, which made it 14, but that came after these results had been seen, so the gain is no test. It grew the metal in just 2 of 12 more that had been set aside as poorer tests. It grew a conducting nitride in 2 of 10 that did, and only from 450 °C. Of 28 that gave an oxide, another nitride or nothing, it wrongly grew the conductor in 11 (4 with that crowding), and nothing in 14. With O₂ or O₃ as the only co-reactant, all 12 processes of Co, Cu, Ni and W really gave oxides, but it gave the metal in 7. It was off by a mean 122 K (23% of the absolute temperature; +89 K with its sign) in 11 lowest reported temperatures of growth, most of all on the nitrides, against 79 K for guessing their median. In 11 temperatures of decomposition, many only bounds and none on Cu or Ni, it was off by 264 K (51%; +264 K), or 135 K (26%; +84 K) with graphite, against 66 K. Those figures count as 650 °C the 2 that didn't grow below that, and the 7 that didn't decompose (1 with graphite)."], "members": [{"member": "CoSi(100)", "note": "None up to 923 K in rev-vdW-DF2, r²SCAN+rVV10, optB88-vdW and RPBE. Any metal from the precursor by itself grows at this compound face's rates, though it would soon cover the face, so such growth may be false."}, {"member": "CoSi₂(110)", "note": "None up to 923 K in rev-vdW-DF2, r²SCAN+rVV10 and RPBE. Any metal from the precursor by itself grows at this compound face's rates, though it would soon cover the face, so such growth may be false. ", "optB88-vdW": 823.0}, {"member": "CoSi₂(111)", "note": "None up to 923 K in r²SCAN+rVV10 and RPBE. With shared crowding, none. Any metal from the precursor by itself grows at this compound face's rates, though it would soon cover the face, so such growth may be false. Growth counts as self-limited at 425 to 600 °C in optB88-vdW, though it's unlimited at a lower temperature. Only thresholds tell the two apart, so it may still rise in step with the dose.", "rev-vdW-DF2": 798.0, "optB88-vdW": 573.0}]}, {"quantity": "the lowest temperature at which the precursor by itself goes on depositing its metal, or a carbide, nitride, oxide or phosphide of it, in K", "methods_and_checks": ["Our own mean-field simulations of thermal ALD on one face of the film, every 25 °C from 50 to 650 °C, with rate constants from plane-wave DFT: rev-vdW-DF2's structures and vibrations, and each functional's single points. Doses are 10 Pa of the precursor for 2 s and 100 Pa of each co-reactant for 10 s. optB88-vdW is close kin to rev-vdW-DF2, and RPBE has no dispersion, which can give a molecule a false barrier to landing. The model has only the film's own surface and buries free carbon only where a quantity says so, so it can miss the decomposition that ends a real window. It assumes that by-products never return, so that an uphill cycle can run, that a dose of Si or B limits itself, and that just one layer of a compound film can react in a cycle, and mixes freely. It also assumes that H and a co-reactant's own species don't crowd the precursor's, though in DFT's layers they do. Many windows rest on that, so a note gives rev-vdW-DF2's value with shared crowding where it differs. Each cycle has its own list of steps, whose choice can change a carbon-bearing precursor's growth hundreds of times, and decide whether there is any. A full layer can jam, since a step's products need their whole size in it, which can give a false lack of growth. Growth can be very sensitive to those sizes: making one residue 7% smaller cut one cycle's a hundredfold, and giving fragments that differ only in H their own sizes, in place of one, moved some onsets by over 200 K, in several functionals alike. Growth counts as the film's where it's near its composition, the precursor doesn't go on depositing with its residues, and no one foreign solid stays favoured, with over one atom a nm² of its foreign elements on the face, through all the doses (in unlimited growth, the precursor's) of the last cycle, or of most of the last ones where they swing. One usually is after some dose, so a real film may be impure. Growth doesn't count as self-limited where a longer dose of the precursor, or of a co-reactant with Al or Zn, was found to raise the deposit steeply, to several layers. All four functionals put every checked deposition from a halide, a carbonyl or RuO4 too far uphill, by about half of its enthalpy's mean size, so a lack of growth, or etching, may be false even where they agree. This model missed our pass mark against published processes (70% of each outcome right, and temperatures within 50 K, better than guessing their median and 75% in order). So did an earlier version, whose cases guided its changes. It ran at its own doses, on flat faces, and is fitted to no case, but wasn't built blind to any. Growth counted, self-limited or not, at any temperature that the paper tried, unless one foreign solid stayed favoured. The figures are rev-vdW-DF2's. Its new cases are too few for a pass. Of 6 processes that grew the metal, it grew it in 3, but all of those are just old cases with one more dose. In 6 that grew an oxide or a nitride, it grew no metal, but nothing else either. For 7 precursors, its temperatures of decomposition were a mean 219 K from the published ones (42% of the absolute temperature; +162 K with its sign), or 120 K (23%; +40 K) if their carbon can become graphite, against 85 K for guessing their median. Many of the published ones are only upper bounds, and one is disputed. On the old cases, which are no test of the changes, it grew the metal in 19 of the 24 that did (RPBE in 4, and rev-vdW-DF2 in 2 if every adsorbate crowds every other), and wrongly in 3 of the 11 that didn't. It was off by 78 K (16%; +58 K) in 18 lowest reported temperatures of growth, against 47 K for guessing, and by 267 K (50%; +255 K) in 8 of decomposition, or 126 K (24%; +37 K) with graphite, against 86 K. Temperatures outside 50 to 650 °C count as those ends, and without graphite 9 of the 15 precursors didn't decompose below 650 °C. Most of the processes that grew the metal burn the ligands of Ru, Rh or Ir, and none confirms the model's growth from a chloride, or of a silicide or an aluminide. The model also missed our pass mark on published processes for Co, Cu, Ni, Pt, W and four nitrides, with no silicide or aluminide among them. They were listed beforehand, but the model was then changed after runs on closely related cycles, and a few weren't calculated. In rev-vdW-DF2 it grew the metal in 13 of 15 that did (7 if every adsorbate crowds every other, and 4 in RPBE), though two of those were only a Cu precursor's own decomposition. The count stayed at 13 until more of nitrogen's steps were added, which made it 14, but that came after these results had been seen, so the gain is no test. It grew the metal in just 2 of 12 more that had been set aside as poorer tests. It grew a conducting nitride in 2 of 10 that did, and only from 450 °C. Of 28 that gave an oxide, another nitride or nothing, it wrongly grew the conductor in 11 (4 with that crowding), and nothing in 14. With O₂ or O₃ as the only co-reactant, all 12 processes of Co, Cu, Ni and W really gave oxides, but it gave the metal in 7. It was off by a mean 122 K (23% of the absolute temperature; +89 K with its sign) in 11 lowest reported temperatures of growth, most of all on the nitrides, against 79 K for guessing their median. In 11 temperatures of decomposition, many only bounds and none on Cu or Ni, it was off by 264 K (51%; +264 K), or 135 K (26%; +84 K) with graphite, against 66 K. Those figures count as 650 °C the 2 that didn't grow below that, and the 7 that didn't decompose (1 with graphite)."], "members": [{"member": "CoSi(100)", "note": "None up to 923 K in RPBE. With shared crowding, 873 K. Any metal from the precursor by itself grows at this compound face's rates, though it would soon cover the face, so such growth may be false.", "rev-vdW-DF2": 823.0, "r²SCAN+rVV10": 798.0, "optB88-vdW": 748.0}, {"member": "CoSi₂(110)", "note": "None up to 923 K in rev-vdW-DF2, r²SCAN+rVV10 and RPBE. Any metal from the precursor by itself grows at this compound face's rates, though it would soon cover the face, so such growth may be false. ", "optB88-vdW": 923.0}, {"member": "CoSi₂(111)", "note": "None up to 923 K in r²SCAN+rVV10 and RPBE. With shared crowding, none. Any metal from the precursor by itself grows at this compound face's rates, though it would soon cover the face, so such growth may be false.", "rev-vdW-DF2": 873.0, "optB88-vdW": 598.0}], "agreement": {"margin": 25.0, "all methods": {"on_each_member's_sign": {"agree": 2, "disagree": 0}, "on_each_pair's_order": {"agree": 0, "disagree": 1}}, "rev-vdW-DF2 against optB88-vdW": {"on_each_member's_sign": {"agree": 2, "disagree": 0}, "on_each_pair's_order": {"agree": 0, "disagree": 1}, "mean_difference": 175.0, "mean_absolute_difference_as_percent_of_the_mean_size": 26.0, "mean_absolute_difference_in_changes_between_members_as_percent_of_their_mean_size": 133.3}}}, {"quantity": "the width of the film's window of self-limited growth up to 400 °C, in K (25 for each temperature in it)", "methods_and_checks": ["Our own mean-field simulations of thermal ALD on one face of the film, every 25 °C from 50 to 650 °C, with rate constants from plane-wave DFT: rev-vdW-DF2's structures and vibrations, and each functional's single points. Doses are 10 Pa of the precursor for 2 s and 100 Pa of each co-reactant for 10 s. optB88-vdW is close kin to rev-vdW-DF2, and RPBE has no dispersion, which can give a molecule a false barrier to landing. The model has only the film's own surface and buries free carbon only where a quantity says so, so it can miss the decomposition that ends a real window. It assumes that by-products never return, so that an uphill cycle can run, that a dose of Si or B limits itself, and that just one layer of a compound film can react in a cycle, and mixes freely. It also assumes that H and a co-reactant's own species don't crowd the precursor's, though in DFT's layers they do. Many windows rest on that, so a note gives rev-vdW-DF2's value with shared crowding where it differs. Each cycle has its own list of steps, whose choice can change a carbon-bearing precursor's growth hundreds of times, and decide whether there is any. A full layer can jam, since a step's products need their whole size in it, which can give a false lack of growth. Growth can be very sensitive to those sizes: making one residue 7% smaller cut one cycle's a hundredfold, and giving fragments that differ only in H their own sizes, in place of one, moved some onsets by over 200 K, in several functionals alike. Growth counts as the film's where it's near its composition, the precursor doesn't go on depositing with its residues, and no one foreign solid stays favoured, with over one atom a nm² of its foreign elements on the face, through all the doses (in unlimited growth, the precursor's) of the last cycle, or of most of the last ones where they swing. One usually is after some dose, so a real film may be impure. Growth doesn't count as self-limited where a longer dose of the precursor, or of a co-reactant with Al or Zn, was found to raise the deposit steeply, to several layers. All four functionals put every checked deposition from a halide, a carbonyl or RuO4 too far uphill, by about half of its enthalpy's mean size, so a lack of growth, or etching, may be false even where they agree. This model missed our pass mark against published processes (70% of each outcome right, and temperatures within 50 K, better than guessing their median and 75% in order). So did an earlier version, whose cases guided its changes. It ran at its own doses, on flat faces, and is fitted to no case, but wasn't built blind to any. Growth counted, self-limited or not, at any temperature that the paper tried, unless one foreign solid stayed favoured. The figures are rev-vdW-DF2's. Its new cases are too few for a pass. Of 6 processes that grew the metal, it grew it in 3, but all of those are just old cases with one more dose. In 6 that grew an oxide or a nitride, it grew no metal, but nothing else either. For 7 precursors, its temperatures of decomposition were a mean 219 K from the published ones (42% of the absolute temperature; +162 K with its sign), or 120 K (23%; +40 K) if their carbon can become graphite, against 85 K for guessing their median. Many of the published ones are only upper bounds, and one is disputed. On the old cases, which are no test of the changes, it grew the metal in 19 of the 24 that did (RPBE in 4, and rev-vdW-DF2 in 2 if every adsorbate crowds every other), and wrongly in 3 of the 11 that didn't. It was off by 78 K (16%; +58 K) in 18 lowest reported temperatures of growth, against 47 K for guessing, and by 267 K (50%; +255 K) in 8 of decomposition, or 126 K (24%; +37 K) with graphite, against 86 K. Temperatures outside 50 to 650 °C count as those ends, and without graphite 9 of the 15 precursors didn't decompose below 650 °C. Most of the processes that grew the metal burn the ligands of Ru, Rh or Ir, and none confirms the model's growth from a chloride, or of a silicide or an aluminide. The model also missed our pass mark on published processes for Co, Cu, Ni, Pt, W and four nitrides, with no silicide or aluminide among them. They were listed beforehand, but the model was then changed after runs on closely related cycles, and a few weren't calculated. In rev-vdW-DF2 it grew the metal in 13 of 15 that did (7 if every adsorbate crowds every other, and 4 in RPBE), though two of those were only a Cu precursor's own decomposition. The count stayed at 13 until more of nitrogen's steps were added, which made it 14, but that came after these results had been seen, so the gain is no test. It grew the metal in just 2 of 12 more that had been set aside as poorer tests. It grew a conducting nitride in 2 of 10 that did, and only from 450 °C. Of 28 that gave an oxide, another nitride or nothing, it wrongly grew the conductor in 11 (4 with that crowding), and nothing in 14. With O₂ or O₃ as the only co-reactant, all 12 processes of Co, Cu, Ni and W really gave oxides, but it gave the metal in 7. It was off by a mean 122 K (23% of the absolute temperature; +89 K with its sign) in 11 lowest reported temperatures of growth, most of all on the nitrides, against 79 K for guessing their median. In 11 temperatures of decomposition, many only bounds and none on Cu or Ni, it was off by 264 K (51%; +264 K), or 135 K (26%; +84 K) with graphite, against 66 K. Those figures count as 650 °C the 2 that didn't grow below that, and the 7 that didn't decompose (1 with graphite)."], "members": [{"member": "CoSi(100)", "note": "Any metal from the precursor by itself grows at this compound face's rates, though it would soon cover the face, so such growth may be false.", "rev-vdW-DF2": 0.0, "r²SCAN+rVV10": 0.0, "optB88-vdW": 0.0, "RPBE": 0.0}, {"member": "CoSi₂(110)", "note": "Any metal from the precursor by itself grows at this compound face's rates, though it would soon cover the face, so such growth may be false. ", "rev-vdW-DF2": 0.0, "r²SCAN+rVV10": 0.0, "optB88-vdW": 0.0, "RPBE": 0.0}, {"member": "CoSi₂(111)", "note": "Any metal from the precursor by itself grows at this compound face's rates, though it would soon cover the face, so such growth may be false. Growth counts as self-limited at 425 to 600 °C in optB88-vdW, though it's unlimited at a lower temperature. Only thresholds tell the two apart, so it may still rise in step with the dose.", "rev-vdW-DF2": 0.0, "r²SCAN+rVV10": 0.0, "optB88-vdW": 0.0, "RPBE": 0.0}], "agreement": {"margin": 25.0, "all methods but RPBE": {"on_each_member's_sign": {"agree": 0, "disagree": 0, "too_close_to_tell": 3}, "on_each_pair's_order": {"agree": 0, "disagree": 0, "too_close_to_tell": 3}}, "all methods": {"on_each_member's_sign": {"agree": 0, "disagree": 0, "too_close_to_tell": 3}, "on_each_pair's_order": {"agree": 0, "disagree": 0, "too_close_to_tell": 3}}, "r²SCAN+rVV10 against rev-vdW-DF2": {"on_each_member's_sign": {"agree": 0, "disagree": 0, "too_close_to_tell": 3}, "on_each_pair's_order": {"agree": 0, "disagree": 0, "too_close_to_tell": 3}, "mean_difference": 0.0, "mean_absolute_difference_as_percent_of_the_mean_size": null, "mean_absolute_difference_in_changes_between_members_as_percent_of_their_mean_size": null}, "optB88-vdW against rev-vdW-DF2": {"on_each_member's_sign": {"agree": 0, "disagree": 0, "too_close_to_tell": 3}, "on_each_pair's_order": {"agree": 0, "disagree": 0, "too_close_to_tell": 3}, "mean_difference": 0.0, "mean_absolute_difference_as_percent_of_the_mean_size": null, "mean_absolute_difference_in_changes_between_members_as_percent_of_their_mean_size": null}, "RPBE against rev-vdW-DF2": {"on_each_member's_sign": {"agree": 0, "disagree": 0, "too_close_to_tell": 3}, "on_each_pair's_order": {"agree": 0, "disagree": 0, "too_close_to_tell": 3}, "mean_difference": 0.0, "mean_absolute_difference_as_percent_of_the_mean_size": null, "mean_absolute_difference_in_changes_between_members_as_percent_of_their_mean_size": null}}}]}